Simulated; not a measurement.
{"formula": "ZnMnCr4Se8", "space_group": "F-43m", "property": "magnetic ground state among collinear orders", "method": {"name": "r²SCAN", "program": "dft", "known_error": "On insulators without a U in our tests, it told rightly whether a magnet has a net moment or is an antiferromagnet in 124 of 135, missed measured ordered moments by 0.4 μB on average, and gave an order to 9 of 22 that really have none. Its competing phases and elements may have used one too. Put on one zero, their energies agreed within 0.13 meV per atom in nine of ten, but about one magnetic run in fifty ended in another state."}, "notes": ["The moments are spins alone, and a site's is that within a sphere whose radius is about 0.4 of its atom's shortest bond.", "A label such as Se1 counts that element's sites, in the structure's order."], "caution": "Some of these results are doubtful; see the notes after them.", "structure": {"cell": {"a": 10.598}, "sites": [["Zn", "4a", 0, 0, 0], ["Mn", "4c", 0.25, 0.25, 0.25], ["Cr", "16e", 0.6251, 0.6251, 0.6251], ["Se", "16e", 0.3857, 0.3857, 0.3857], ["Se", "16e", 0.8656, 0.8656, 0.8656]], "relaxed_in": "r²SCAN", "starting_structure": "a guess, made by putting other elements into another crystal's structure, and relaxing or resizing it with learned potentials"}, "values": {"magnetic_order": "ferromagnetic", "kind_of_order_is_decided_in_this_method": true, "net_moment_μB_per_formula_unit": 17.0, "magnetisation_T": 0.67, "site_moments_μB": {"Mn": 4.21, "Cr": 2.99, "Se1": -0.09, "Se2": -0.08}, "list_of_orders": [{"order": "parallel spins", "energy_meV_per_magnetic_atom": 0}, {"order": "spins opposed in 1/4 of the Cr–Cr pairs at 3.75 Å and 1/4 of the Cr–Mn pairs at 4.39 Å", "energy_meV_per_magnetic_atom": 10.6}, {"order": "spins opposed in 1/3 of the Cr–Cr pairs at 3.75 Å and half of the Cr–Mn pairs at 4.39 Å", "energy_meV_per_magnetic_atom": 20}, {"order": "Cr opposed to Mn (spins opposed in none of the Cr–Cr pairs at 3.75 Å and all of the Cr–Mn pairs at 4.39 Å)", "energy_meV_per_magnetic_atom": 21}]}, "ground_state": {"method": "r²SCAN", "program": "dft", "energy_above_hull_meV_per_atom": 0}, "notes_on_the_results": {"notes": ["By their coarse meshes of k-points, the list's energies can be several meV off.", "This is the lowest state found from ten collinear starts. The list's distances and energies, per Mn or Cr atom, are from rougher runs with fewer k-points, on the structure relaxed from parallel spins. With the two compared states relaxed and with the full k-points, the best other state lies 9.5 meV per Mn or Cr atom higher. The gap depends on the magnetic order: on the k-points of the final runs in r²SCAN, an order with opposed spins at +9.5 meV per Mn or Cr atom has a gap about 0.4 eV wider than the given order's. The list leaves out further states, from +22 up.", "Without a U, the gap in r²SCAN of a compound with moments on an open d shell can be several times too narrow."]}}